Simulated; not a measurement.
{"series": "Wet etching by HF with acetic acid, with 3 further water molecules: MH–H with two M′H₃ groups", "what_changes": "the elements M and M′", "about": "These values are gathered from the members' own records, and the series may have further members that aren't given here. A pair of members is compared in the methods that have both. The methods disagree on it if two put it in opposite orders, each by more than any stated margin, and it's otherwise too close to tell if one is within that margin. Signs are counted likewise. A percentage is null where the mean size is within the margin. Agreement between methods doesn't show that they're right.", "quantities": [{"quantity": "the free-energy barrier at 25 °C, in kJ/mol, as the largest rise from the separate reactants, their complex or an intermediate", "methods_and_checks": ["Each cluster is a free molecule, whose name gives the bond that breaks after a dash, or as atoms 1 and 2 of its SMILES, and one step's rate isn't a film's etch rate. The functionals' values are def2-TZVPD single points by PySCF 2.15.1, in SMD water unless another continuum is named, on B3LYP-D4's structures, which a learned potential proposed, and with B3LYP-D4's vibrations. Any CCSD(T) is Psi4 1.11's DLPNO, with MP2's correction to the basis limit and ωB97M-V's solvation. The separate reactants are the cluster alone, and the etchant with its waters, each at 1 mol/L but for water, which is pure. Every method's barrier is along the path whose top is the lowest found by ωB97M-V, though it may start from a minimum beside that path, and every method's highest free energy is on that same path, which needn't be the lowest by the other methods. These calculations missed their check against measurements. ωB97M-V's barriers are 13 kJ/mol (17%) off on average for molecules in water, and order 49 of 53 clearly different pairs rightly, but its differences are about as far off as the measured ones are large. Against films' etch rates it's 27 kJ/mol (30%) off for Si, Ge and their compounds, and 44 (54%) too low for metals' oxides. It orders only 24 of 35 clear pairs of films rightly, and wrongly makes nitride faster than silica in dilute HF, and Ge slower than Si in H₂O₂.", "The etchant's parts start together, and the cost of bringing them together from a dilute bath is left out."], "members": [{"member": "SiH(SiH₃)₂–H", "note": "Associative. Its zero leaves out the coming together of C₂H₄O₂ and HF from a dilute bath, whose free energy is +5 kJ/mol by ωB97M-V at 1 mol/L, from three waters round each.", "ωB97M-V": 84.0, "PBE0-D3(BJ)": 84.9, "r²SCAN-D4": 79.6, "LC-ωPBE-D3(BJ)": 84.9, "ωB97M-V in C-PCM": 102.8}, {"member": "GeH(GeH₃)₂–H", "note": "Direct. Its zero leaves out the coming together of C₂H₄O₂ and HF from a dilute bath, whose free energy is +5 kJ/mol by ωB97M-V at 1 mol/L, from three waters round each.", "ωB97M-V": 134.9, "PBE0-D3(BJ)": 130.2, "r²SCAN-D4": 118.6, "LC-ωPBE-D3(BJ)": 136.1, "ωB97M-V in C-PCM": 146.0}], "agreement": {"margin": 4.0, "all methods": {"on_each_member's_sign": {"agree": 2, "disagree": 0}, "on_each_pair's_order": {"agree": 1, "disagree": 0}}, "PBE0-D3(BJ) against ωB97M-V": {"on_each_member's_sign": {"agree": 2, "disagree": 0}, "on_each_pair's_order": {"agree": 1, "disagree": 0}, "mean_difference": -1.9, "mean_absolute_difference_as_percent_of_the_mean_size": 2.6, "mean_absolute_difference_in_changes_between_members_as_percent_of_their_mean_size": 11.0}, "r²SCAN-D4 against ωB97M-V": {"on_each_member's_sign": {"agree": 2, "disagree": 0}, "on_each_pair's_order": {"agree": 1, "disagree": 0}, "mean_difference": -10.4, "mean_absolute_difference_as_percent_of_the_mean_size": 9.5, "mean_absolute_difference_in_changes_between_members_as_percent_of_their_mean_size": 23.4}, "LC-ωPBE-D3(BJ) against ωB97M-V": {"on_each_member's_sign": {"agree": 2, "disagree": 0}, "on_each_pair's_order": {"agree": 1, "disagree": 0}, "mean_difference": 1.05, "mean_absolute_difference_as_percent_of_the_mean_size": 1.0, "mean_absolute_difference_in_changes_between_members_as_percent_of_their_mean_size": 0.6}, "ωB97M-V in C-PCM against ωB97M-V": {"on_each_member's_sign": {"agree": 2, "disagree": 0}, "on_each_pair's_order": {"agree": 1, "disagree": 0}, "mean_difference": 14.9, "mean_absolute_difference_as_percent_of_the_mean_size": 13.7, "mean_absolute_difference_in_changes_between_members_as_percent_of_their_mean_size": 15.1}}}, {"quantity": "the path's highest free energy above the separate reactants at 25 °C, in kJ/mol", "methods_and_checks": ["Each cluster is a free molecule, whose name gives the bond that breaks after a dash, or as atoms 1 and 2 of its SMILES, and one step's rate isn't a film's etch rate. The functionals' values are def2-TZVPD single points by PySCF 2.15.1, in SMD water unless another continuum is named, on B3LYP-D4's structures, which a learned potential proposed, and with B3LYP-D4's vibrations. Any CCSD(T) is Psi4 1.11's DLPNO, with MP2's correction to the basis limit and ωB97M-V's solvation. The separate reactants are the cluster alone, and the etchant with its waters, each at 1 mol/L but for water, which is pure. Every method's barrier is along the path whose top is the lowest found by ωB97M-V, though it may start from a minimum beside that path, and every method's highest free energy is on that same path, which needn't be the lowest by the other methods. These calculations missed their check against measurements. ωB97M-V's barriers are 13 kJ/mol (17%) off on average for molecules in water, and order 49 of 53 clearly different pairs rightly, but its differences are about as far off as the measured ones are large. Against films' etch rates it's 27 kJ/mol (30%) off for Si, Ge and their compounds, and 44 (54%) too low for metals' oxides. It orders only 24 of 35 clear pairs of films rightly, and wrongly makes nitride faster than silica in dilute HF, and Ge slower than Si in H₂O₂.", "The etchant's parts start together, and the cost of bringing them together from a dilute bath is left out."], "members": [{"member": "SiH(SiH₃)₂–H", "ωB97M-V": 84.0, "PBE0-D3(BJ)": 84.9, "r²SCAN-D4": 79.6, "LC-ωPBE-D3(BJ)": 84.9, "ωB97M-V in C-PCM": 102.8}, {"member": "GeH(GeH₃)₂–H", "ωB97M-V": 134.9, "PBE0-D3(BJ)": 130.2, "r²SCAN-D4": 118.6, "LC-ωPBE-D3(BJ)": 136.1, "ωB97M-V in C-PCM": 146.0}], "agreement": {"margin": 4.0, "all methods": {"on_each_member's_sign": {"agree": 2, "disagree": 0}, "on_each_pair's_order": {"agree": 1, "disagree": 0}}, "PBE0-D3(BJ) against ωB97M-V": {"on_each_member's_sign": {"agree": 2, "disagree": 0}, "on_each_pair's_order": {"agree": 1, "disagree": 0}, "mean_difference": -1.9, "mean_absolute_difference_as_percent_of_the_mean_size": 2.6, "mean_absolute_difference_in_changes_between_members_as_percent_of_their_mean_size": 11.0}, "r²SCAN-D4 against ωB97M-V": {"on_each_member's_sign": {"agree": 2, "disagree": 0}, "on_each_pair's_order": {"agree": 1, "disagree": 0}, "mean_difference": -10.4, "mean_absolute_difference_as_percent_of_the_mean_size": 9.5, "mean_absolute_difference_in_changes_between_members_as_percent_of_their_mean_size": 23.4}, "LC-ωPBE-D3(BJ) against ωB97M-V": {"on_each_member's_sign": {"agree": 2, "disagree": 0}, "on_each_pair's_order": {"agree": 1, "disagree": 0}, "mean_difference": 1.05, "mean_absolute_difference_as_percent_of_the_mean_size": 1.0, "mean_absolute_difference_in_changes_between_members_as_percent_of_their_mean_size": 0.6}, "ωB97M-V in C-PCM against ωB97M-V": {"on_each_member's_sign": {"agree": 2, "disagree": 0}, "on_each_pair's_order": {"agree": 1, "disagree": 0}, "mean_difference": 14.9, "mean_absolute_difference_as_percent_of_the_mean_size": 13.7, "mean_absolute_difference_in_changes_between_members_as_percent_of_their_mean_size": 15.1}}}]}